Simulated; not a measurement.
{"material": "Fm-3m NiSi₂(110) on R-3c LaAlO₃(10-14)", "family": "metals on semiconductors and insulators", "design": {"substrate": "LaAlO3", "film": "NiSi2", "fit": 1}, "method": "One abrupt interface between two stoichiometric slabs in vacuum, at 0 K, with the film strained to the substrate. Indices are on the axes of each space group's standard setting. Each crystal was relaxed beforehand in r²SCAN+rVV10 in VASP. The learned potential PET-MAD ranked its faces and endings, and with D3 chose the arrangement, and but for magnetic metals and some other magnets set the film's thinning and inner displacements and each slab's far face, which DFT holds as they are. r²SCAN+rVV10 in our DFT code (PAW, 480 eV, dipole correction) relaxed up to 6 Å on each side of the interface, and the same atoms of each slab alone, for up to three pairs of endings. The values are those of the pair with the highest work of separation less the cost of its two cuts, which is the potential's less what the bare slabs gain in DFT. Band edges are those of the unstrained bulk crystals in HSE06, plus any spin–orbit shift from r²SCAN in VASP, lined up by the atoms' potentials in each slab's middle, and followed to the interface along any field there.", "check_against_measurements": {"summary": "The barriers were compared with published measurements on 249 pairs, whatever face was measured and with a pair's two barriers related by its measured gap, and were 0.45 eV off for electrons and 0.53 for holes (root mean square), with the largest misses on wide gaps. Their differences between two substrates under one metal beat predicting none, though for electrons only narrowly without the gaps of over 5 eV, but those between two metals on one substrate didn't: they were 0.44 eV off against 0.38, though 70% of those measured at 0.2 eV or more had the right sign. The works were compared with those of 62 pairs, mostly from liquid drops on ceramics or glass and then raised by 28% (the median by which the solid metals' calculated surface energies exceed their liquids' measured surface tensions), and were 0.76 J/m² too high on average, most of all on nitrides, SiC and diamond, and their differences were worse than predicting none (1.04 against 0.54 J/m²). The dipole is unchecked. Where two metals' barriers were calculated to differ by 0.65 eV or more, the measured difference was typically a third of that, so a ranking of metals is the calculation's, and may not hold in real contacts. The 25 electron barriers that were calculated at 0.6 eV or less, with 1.5 eV or more for holes, were 0.5 eV too low on average. About a fifth of the library was added after this comparison: most of its magnets, ordered alloys and semimetals, every crystal of over 24 atoms, and those with Pr, Nd or a noble gas. Eleven electron barriers with those metals, seven of them Cr's, were then 0.77 eV off, or 0.43 without Cr on BN, which was 2.2 eV too low. Three more were stopped unfinished.", "properties": {"electron barrier": {"bar": "missed, with an error in a change of substrate of 0.63 eV, against a bar of 0.40 and 1.31 for predicting no change", "least_change_taken_as_resolved": "0.65 eV"}, "hole barrier": {"bar": "missed, with an error in a change of substrate of 0.80 eV, against a bar of 0.40 and 1.71 for predicting no change", "least_change_taken_as_resolved": "0.8 eV"}}, "failed": {"a barrier's change between two metals on one substrate": "an error of 0.44 eV, against a bar of 0.40 and 0.38 for predicting no change", "work of separation": "an error in a change of 1.04 J/m², against a bar of 0.45 and 0.54 for predicting no change"}}, "known_limit": "Against measurements of liquid metals on crystals with a gap, this method's works of separation did worse than predicting no change. They are those of ideal, clean faces, and can be many times the measured ones, above all on diamond, SiC and nitrides.", "warnings": ["Nothing tests how far the two crystals would react in time, or whether this interface could be grown. Other faces, endings or oxygen contents can give very different values."], "caution": "Some of these results are doubtful; see the notes after them.", "substrate": {"formula": "LaAlO3", "space_group": "R-3c", "lattice_lengths_A": [5.35, 5.35, 13.066], "face": "(10-14)", "cells_in_the_ending": 1, "outer_planes_before_relaxing": "O₂, La₂Al₂O₂ at 1.4 Å, O₄ at 2.7 Å (the cut goes through a plane of O₄, and leaves it partly filled, with O₂)", "on_the_relaxed_bare_face": "each element's outermost atom lies at a depth of 0.0 Å for O, 0.9 Å for La and 1.1 Å for Al", "hse06_gap_eV": 5.24, "r2scan_rvv10_gap_without_spin_orbit_coupling_eV": 4.34, "spin_orbit_coupling_included": true, "bare_ionisation_energy_eV": 7.46, "bare_electron_affinity_eV": 2.21}, "film": {"formula": "NiSi2", "space_group": "Fm-3m", "lattice_lengths_A": [5.375, 5.375, 5.375], "face": "(110)", "cells_in_the_ending": 1, "outer_planes_before_relaxing": "NiSi₂, NiSi₂ at 1.9 Å", "on_the_relaxed_bare_face": "each element's outermost atom lies at a depth of 0.0 Å for Si and 0.1 Å for Ni", "note": "The lattice lengths are the unstrained crystal's, and the bare levels the strained film's.", "bare_work_function_eV": 4.68}, "fit": "2 cells of NiSi₂(110) on 1 of LaAlO₃(10-14), with [001] along [1-210], in 40.4 Å² and 112 atoms; the film is strained by −0.5% and −0.6% in the plane and +0.5% along its normal", "values": {"electron_barrier_eV": 1.62, "hole_barrier_eV": 3.63, "work_of_separation_J_per_m2": 1.57, "shortest_distance_across_A": 1.68, "interface_dipole_eV": 0.85}, "standard_errors": {"work_of_separation_J_per_m2": 0.08, "electron_barrier_eV": 0.14, "hole_barrier_eV": 0.14, "interface_dipole_eV": 0.1, "shortest_distance_across_A": 0.01}, "definitions": {"electron_barrier_eV": "The substrate's conduction edge less the Fermi level.", "hole_barrier_eV": "The Fermi level less the substrate's valence edge.", "work_of_separation_J_per_m2": "The energy to part the interface into two relaxed slabs, with the film still strained.", "shortest_distance_across_A": "The shortest distance between an atom of the substrate and one of the film.", "interface_dipole_eV": "How far joining raises the film's levels against the substrate's, from where a common vacuum level puts them.", "standard_errors": "Rough allowances for tied endings, a field in a slab, charge in r²SCAN's bands or a semimetal's gap on the k-mesh. They aren't statistical, and leave out the method's own error."}, "search": ["the learned potential PET-MAD, with D3's dispersion, relaxed 30 placings of 3 pairs of endings, and has a work of separation of 1.75 J/m² for this one", "LaAlO₃ ends, before relaxing and in one cell of its face, in O₂, La₂Al₂O₂ at 1.4 Å, O₄ at 2.7 Å (the cut goes through a plane of O₄, and leaves it partly filled, with O₂)", "NiSi₂ ends, before relaxing and in one cell of its face, in NiSi₂, NiSi₂ at 1.9 Å"], "other_endings": ["in the same DFT with LaAlO₃ ending in O₂, La₂Al₂O₂ at 1.3 Å, O₄ at 2.6 Å (the cut goes through a plane of O₄, and leaves it partly filled, with O₂), which ranks 0.00 J/m² behind: electron barrier 1.33 eV, hole barrier 3.92 eV, dipole +1.06 eV and work of separation 1.41 J/m², with a bare ionisation energy of 7.54 eV for LaAlO₃ and Si–O nearest across (its joined cell's furthest atom, of Ni, moved 0.27 Å)", "in the same DFT with LaAlO₃ ending in another arrangement of the same planes, which ranks 0.08 J/m² behind: electron barrier 1.31 eV, hole barrier 3.94 eV, dipole +0.96 eV and work of separation 1.44 J/m², with a bare ionisation energy of 7.66 eV for LaAlO₃ and Si–O nearest across (its joined cell's furthest atom, of O, moved 0.33 Å)", "another pair of endings ties with the first, in this ranking or in the potential's alone, so its values could have come first"], "bonding": "shortest distance across 1.68 Å (Si–O, the film's atom first); contacts within 1.17 times their covalent radii and 0.7 Å of both atoms' shortest: Si–O 4.9 per nm² at 1.68–1.69 Å, Ni–La 4.9 per nm² at 3.03–3.09 Å, Si–La 9.9 per nm² at 3.56–3.62 Å", "structure": {"cell_A": [[5.35, 0.0, 0.0], [0.0, 7.558, 0.0], [0.0, 0.0, 44.8]], "symbols": "O O La La Al Al O O O O O O La La Al Al O O O O O O La La Al Al O O O O O O La La Al Al O O O O O O La La Al Al O O O O O O La La Al Al O O O O O O La La Al Al O O O O Ni Si Si Ni Si Si Ni Si Si Ni Si Si Ni Si Si Ni Si Si Ni Si Si Ni Si Si Ni Si Si Ni Si Si Ni Si Si Ni Si Si Ni Si Si Ni Si Si", "substrate_atoms": 70, "positions_from_the_learned_potential_A": [[4.33, 3.74, 6.79], [4.32, 7.54, 6.83], [5.27, 5.64, 7.75], [5.29, 1.87, 7.79], [2.84, 3.74, 7.88], [2.82, 7.55, 7.9], [2.6, 5.64, 7.75], [2.48, 1.87, 7.69], [1.25, 7.49, 8.98], [3.93, 3.67, 9.3], [1.31, 3.79, 9.05], [3.87, 0.05, 9.37], [2.65, 1.88, 10.54], [2.65, 5.63, 10.49], [0.01, 7.54, 10.49], [5.34, 3.75, 10.49], [0.13, 1.86, 10.51], [5.26, 5.65, 10.47], [4.01, 3.67, 11.85], [1.43, 7.44, 11.73], [4.12, 0.06, 11.96], [1.33, 3.85, 11.84], [5.35, 5.65, 13.17], [5.35, 1.87, 13.17], [2.67, 3.76, 13.17], [2.67, 7.54, 13.17], [2.83, 5.65, 13.17], [2.52, 1.87, 13.17], [1.26, 7.43, 14.43], [4.09, 3.65, 14.43], [1.41, 3.87, 14.58], [3.94, 0.09, 14.58], [2.67, 1.88, 15.84], [2.67, 5.65, 15.84], [5.35, 7.54, 15.84], [5.35, 3.76, 15.84], [0.15, 1.88, 15.84], [5.2, 5.65, 15.84], [3.94, 3.66, 17.1], [1.41, 7.44, 17.1], [4.09, 0.1, 17.25], [1.26, 3.87, 17.25], [5.35, 5.66, 18.51], [5.35, 1.88, 18.51], [2.67, 3.77, 18.51], [2.67, 7.55, 18.51], [2.83, 5.66, 18.51], [2.52, 1.88, 18.51], [1.32, 7.47, 19.85], [4.09, 3.68, 19.76], [1.42, 3.85, 19.95], [3.99, 0.08, 19.86], [2.67, 1.88, 21.14], [2.67, 5.68, 21.17], [5.33, 7.55, 21.17], [5.34, 3.78, 21.18], [0.11, 1.89, 21.19], [5.26, 5.66, 21.18], [3.9, 3.71, 22.38], [1.24, 7.49, 22.62], [3.97, 0.06, 22.45], [1.17, 3.84, 22.7], [5.32, 5.68, 23.86], [0.01, 1.88, 23.83], [2.69, 3.77, 23.79], [2.7, 0.0, 23.8], [2.68, 5.67, 23.75], [2.53, 1.89, 23.74], [4.13, 3.73, 24.92], [4.11, 0.04, 24.97], [0.32, 1.9, 37.9], [1.74, 3.79, 38.01], [4.25, 3.79, 38.01], [3.0, 3.78, 35.95], [4.33, 1.89, 36.11], [1.66, 1.89, 36.11], [0.32, 1.89, 34.15], [1.65, 3.78, 34.15], [4.34, 3.78, 34.15], [3.0, 3.77, 32.26], [4.34, 1.89, 32.26], [1.65, 1.89, 32.26], [0.32, 1.89, 30.4], [1.67, 3.78, 30.35], [4.33, 3.78, 30.35], [3.0, 3.78, 28.44], [4.3, 1.89, 28.51], [1.7, 1.89, 28.51], [0.35, 1.89, 26.84], [1.56, 3.79, 26.48], [4.44, 3.77, 26.58], [0.32, 5.68, 37.9], [1.74, 0.01, 38.01], [4.25, 0.01, 38.01], [3.0, 0.0, 35.95], [4.33, 5.67, 36.11], [1.66, 5.67, 36.11], [0.32, 5.67, 34.15], [1.65, 7.56, 34.15], [4.34, 7.56, 34.15], [3.0, 7.55, 32.26], [4.34, 5.66, 32.26], [1.65, 5.66, 32.26], [0.32, 5.67, 30.4], [1.66, 7.56, 30.35], [4.32, 7.55, 30.35], [2.99, 7.56, 28.44], [4.29, 5.67, 28.52], [1.69, 5.67, 28.49], [0.32, 5.66, 26.83], [1.54, 7.55, 26.48], [4.44, 0.0, 26.61]], "relaxed_positions_A": [[4.33, 3.74, 6.79], [4.32, 7.54, 6.83], [5.27, 5.64, 7.75], [5.29, 1.87, 7.79], [2.84, 3.74, 7.88], [2.82, 7.55, 7.9], [2.6, 5.64, 7.75], [2.48, 1.87, 7.69], [1.25, 7.49, 8.98], [3.93, 3.67, 9.3], [1.31, 3.79, 9.05], [3.87, 0.05, 9.37], [2.65, 1.88, 10.54], [2.65, 5.63, 10.49], [0.01, 7.54, 10.49], [5.34, 3.75, 10.49], [0.13, 1.86, 10.51], [5.26, 5.65, 10.47], [4.01, 3.67, 11.85], [1.43, 7.44, 11.73], [4.12, 0.06, 11.96], [1.33, 3.85, 11.84], [5.35, 5.65, 13.17], [5.35, 1.87, 13.17], [2.67, 3.76, 13.17], [2.67, 7.54, 13.17], [2.83, 5.65, 13.17], [2.52, 1.87, 13.17], [1.26, 7.43, 14.43], [4.09, 3.65, 14.43], [1.41, 3.87, 14.58], [3.94, 0.09, 14.58], [2.67, 1.88, 15.84], [2.67, 5.65, 15.84], [5.35, 7.54, 15.84], [5.35, 3.76, 15.84], [0.15, 1.88, 15.84], [5.2, 5.65, 15.84], [3.94, 3.66, 17.1], [1.41, 7.44, 17.1], [4.09, 0.1, 17.25], [1.26, 3.87, 17.25], [5.35, 5.66, 18.51], [5.35, 1.88, 18.51], [2.67, 3.77, 18.51], [2.67, 7.55, 18.51], [2.83, 5.66, 18.51], [2.52, 1.88, 18.51], [1.31, 7.46, 19.83], [4.1, 3.67, 19.75], [1.43, 3.87, 19.95], [3.98, 0.1, 19.86], [2.67, 1.88, 21.16], [2.67, 5.68, 21.2], [5.33, 7.55, 21.18], [5.34, 3.78, 21.18], [0.13, 1.89, 21.18], [5.24, 5.66, 21.16], [3.9, 3.71, 22.38], [1.27, 7.48, 22.6], [3.98, 0.07, 22.47], [1.19, 3.86, 22.69], [5.32, 5.68, 23.89], [0.01, 1.88, 23.83], [2.7, 3.77, 23.79], [2.71, 0.01, 23.81], [2.72, 5.67, 23.76], [2.53, 1.89, 23.73], [4.14, 3.72, 24.95], [4.12, 0.06, 24.99], [0.28, 1.9, 37.99], [1.7, 3.79, 38.1], [4.2, 3.79, 38.1], [2.96, 3.78, 36.04], [4.29, 1.89, 36.2], [1.62, 1.89, 36.2], [0.28, 1.89, 34.24], [1.61, 3.78, 34.24], [4.3, 3.78, 34.24], [2.96, 3.78, 32.35], [4.3, 1.89, 32.35], [1.61, 1.89, 32.35], [0.29, 1.89, 30.49], [1.65, 3.78, 30.4], [4.3, 3.78, 30.42], [3.0, 3.78, 28.48], [4.3, 1.89, 28.53], [1.7, 1.89, 28.61], [0.38, 1.89, 26.9], [1.55, 3.79, 26.49], [4.46, 3.78, 26.61], [0.28, 5.68, 37.99], [1.7, 0.01, 38.1], [4.2, 0.01, 38.1], [2.96, 0.0, 36.04], [4.29, 5.67, 36.2], [1.62, 5.67, 36.2], [0.28, 5.67, 34.24], [1.61, 7.56, 34.24], [4.3, 7.56, 34.24], [2.96, 7.56, 32.35], [4.3, 5.67, 32.35], [1.61, 5.67, 32.35], [0.29, 5.67, 30.5], [1.65, 7.56, 30.4], [4.3, 7.56, 30.42], [2.99, 7.56, 28.48], [4.3, 5.67, 28.56], [1.69, 5.67, 28.6], [0.35, 5.66, 26.89], [1.54, 7.55, 26.48], [4.46, -0.0, 26.64]], "largest_force_eV_per_A": 0.019}, "notes_on_the_results": {"warnings": ["LaAlO₃'s bare levels, and so the dipole, are those of its partly filled plane, and may be far from a real surface's. So may the line-up, where the crystals hardly bond."]}, "run_times": ["structure search with the learned potential PET-MAD and D3 (112 atoms): 439 s on 16 vCPUs (AMD EPYC).", "r²SCAN+rVV10 potentials and edges of a bulk crystal in our DFT code (10 atoms): 9 s on 16 vCPUs (Intel Xeon).", "HSE06 band edges of a bulk crystal in our DFT code (10 atoms): 6 s on 16 vCPUs (AMD EPYC).", "r²SCAN+rVV10 relaxation of a slab in our DFT code, 7 runs (42 to 112 atoms): 33 to 379 s each on 16 vCPUs (AMD EPYC).", "r²SCAN+rVV10 single point of a slab in our DFT code, 7 runs (42 to 112 atoms): 27 to 154 s each on 16 vCPUs (AMD EPYC)."]}